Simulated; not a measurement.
{"material": "I4/mcm CuAl₂(110) on I4/mmm Rb₂HgO₂(001)", "family": "metals on semiconductors and insulators", "design": {"substrate": "Rb2HgO2", "film": "CuAl2", "fit": 1}, "method": "One abrupt interface between two stoichiometric slabs in vacuum, at 0 K, with the film strained to the substrate. Indices are on the axes of each space group's standard setting. Each crystal was relaxed beforehand in r²SCAN+rVV10 in VASP. The learned potential PET-MAD ranked its faces and endings, and with D3 chose the arrangement, and but for magnetic metals and some other magnets set the film's thinning and inner displacements and each slab's far face, which DFT holds as they are. r²SCAN+rVV10 in our DFT code (PAW, 480 eV, dipole correction) relaxed up to 6 Å on each side of the interface, and the same atoms of each slab alone, for up to three pairs of endings. The values are those of the pair with the highest work of separation less the cost of its two cuts, which is the potential's less what the bare slabs gain in DFT. Band edges are those of the unstrained bulk crystals in HSE06, plus any spin–orbit shift from r²SCAN in VASP, lined up by the atoms' potentials in each slab's middle, and followed to the interface along any field there.", "check_against_measurements": {"summary": "The barriers were compared with published measurements on 249 pairs, whatever face was measured and with a pair's two barriers related by its measured gap, and were 0.45 eV off for electrons and 0.53 for holes (root mean square), with the largest misses on wide gaps. Their differences between two substrates under one metal beat predicting none, though for electrons only narrowly without the gaps of over 5 eV, but those between two metals on one substrate didn't: they were 0.44 eV off against 0.38, though 70% of those measured at 0.2 eV or more had the right sign. The works were compared with those of 62 pairs, mostly from liquid drops on ceramics or glass and then raised by 28% (the median by which the solid metals' calculated surface energies exceed their liquids' measured surface tensions), and were 0.76 J/m² too high on average, most of all on nitrides, SiC and diamond, and their differences were worse than predicting none (1.04 against 0.54 J/m²). The dipole is unchecked. Where two metals' barriers were calculated to differ by 0.65 eV or more, the measured difference was typically a third of that, so a ranking of metals is the calculation's, and may not hold in real contacts. The 25 electron barriers that were calculated at 0.6 eV or less, with 1.5 eV or more for holes, were 0.5 eV too low on average. About a fifth of the library was added after this comparison: most of its magnets, ordered alloys and semimetals, every crystal of over 24 atoms, and those with Pr, Nd or a noble gas. Eleven electron barriers with those metals, seven of them Cr's, were then 0.77 eV off, or 0.43 without Cr on BN, which was 2.2 eV too low. Three more were stopped unfinished.", "properties": {"electron barrier": {"bar": "missed, with an error in a change of substrate of 0.63 eV, against a bar of 0.40 and 1.31 for predicting no change", "least_change_taken_as_resolved": "0.65 eV"}, "hole barrier": {"bar": "missed, with an error in a change of substrate of 0.80 eV, against a bar of 0.40 and 1.71 for predicting no change", "least_change_taken_as_resolved": "0.8 eV"}}, "failed": {"a barrier's change between two metals on one substrate": "an error of 0.44 eV, against a bar of 0.40 and 0.38 for predicting no change", "work of separation": "an error in a change of 1.04 J/m², against a bar of 0.45 and 0.54 for predicting no change"}}, "known_limit": "Against measurements of liquid metals on crystals with a gap, this method's works of separation did worse than predicting no change. They are those of ideal, clean faces, and can be many times the measured ones, above all on diamond, SiC and nitrides. Our DFT code often warns that a k-mesh, which is shifted off Γ, lacks the crystal's symmetry. For 107 bulk crystals with that warning, the HSE06 gaps were within 0.1 eV of VASP's. Its effect on the slabs is untested.", "warnings": ["Nothing tests how far the two crystals would react in time, or whether this interface could be grown. Other faces, endings or oxygen contents can give very different values."], "caution": "Some of these results are doubtful; see the notes after them.", "substrate": {"formula": "Rb2HgO2", "space_group": "I4/mmm", "lattice_lengths_A": [4.087, 4.087, 14.263], "face": "(001)", "cells_in_the_ending": 1, "outer_planes_before_relaxing": "Rb, O at 0.4 Å, Hg at 2.4 Å", "on_the_relaxed_bare_face": "each element's outermost atom lies at a depth of 0.0 Å for Rb, 0.4 Å for O and 2.4 Å for Hg", "hse06_gap_eV": 3.39, "r2scan_rvv10_gap_without_spin_orbit_coupling_eV": 2.46, "spin_orbit_coupling_included": true, "bare_ionisation_energy_eV": 3.67, "bare_electron_affinity_eV": 0.28}, "film": {"formula": "CuAl2", "space_group": "I4/mcm", "lattice_lengths_A": [5.99, 5.99, 4.791], "face": "(110)", "cells_in_the_ending": 1, "outer_planes_before_relaxing": "Al, Cu₂ at 0.8 Å, Al at 1.5 Å, Al₂ at 2.9 Å", "on_the_relaxed_bare_face": "each element's outermost atom lies at a depth of 0.0 Å for Al and 0.5 Å for Cu", "note": "The lattice lengths are the unstrained crystal's, and the bare levels the strained film's.", "bare_work_function_eV": 4.44}, "fit": "5 cells of CuAl₂(110) on 6 of Rb₂HgO₂(001), with [1-13] along [010], in 100.2 Å² and 180 atoms; the film is strained by +1.1% and −2.3% in the plane and +0.5% along its normal", "values": {"electron_barrier_eV": 0.22, "hole_barrier_eV": 3.17, "work_of_separation_J_per_m2": 0.79, "shortest_distance_across_A": 1.81, "interface_dipole_eV": 3.94}, "standard_errors": {"electron_barrier_eV": 0.05, "hole_barrier_eV": 0.05, "interface_dipole_eV": 0.05}, "definitions": {"electron_barrier_eV": "The substrate's conduction edge less the Fermi level.", "hole_barrier_eV": "The Fermi level less the substrate's valence edge.", "work_of_separation_J_per_m2": "The energy to part the interface into two relaxed slabs, with the film still strained.", "shortest_distance_across_A": "The shortest distance between an atom of the substrate and one of the film.", "interface_dipole_eV": "How far joining raises the film's levels against the substrate's, from where a common vacuum level puts them.", "standard_errors": "Rough allowances for tied endings, a field in a slab, charge in r²SCAN's bands or a semimetal's gap on the k-mesh. They aren't statistical, and leave out the method's own error."}, "search": ["the learned potential PET-MAD, with D3's dispersion, relaxed 32 placings of 2 pairs of endings, and has a work of separation of 1.06 J/m² for this one", "Rb₂HgO₂ ends, before relaxing and in one cell of its face, in Rb, O at 0.4 Å, Hg at 2.4 Å", "CuAl₂ ends, before relaxing and in one cell of its face, in Al, Cu₂ at 0.8 Å, Al at 1.5 Å, Al₂ at 2.9 Å"], "other_endings": ["in the same DFT with CuAl₂ ending in Al₂, Al at 1.3 Å, Cu₂ at 2.1 Å, Al at 2.9 Å, which ranks 0.52 J/m² behind: electron barrier 2.64 eV, hole barrier 0.75 eV, dipole +1.60 eV and work of separation 0.28 J/m², with a bare work function of 4.51 eV for CuAl₂ and Al–Rb nearest across (its joined cell's furthest atom, of Rb, moved 0.18 Å)"], "bonding": "shortest distance across 1.81 Å (Al–O, the film's atom first); contacts within 1.17 times their covalent radii and 0.7 Å of both atoms' shortest: Al–O 3.0 per nm² at 1.81–1.83 Å, Cu–Rb 12.0 per nm² at 3.21–4.08 Å, Al–Rb 7.0 per nm² at 3.38–3.81 Å", "structure": {"cell_A": [[-8.174, 0.0, 0.0], [-4.087, -12.262, 0.0], [0.0, 0.0, 46.08]], "symbols": "Rb O Hg O Rb Rb O Hg O Rb Rb O Hg O Rb Rb O Hg O Rb Rb O Hg O Rb Rb O Hg O Rb Rb O Hg O Rb Rb O Hg O Rb Rb O Hg O Rb Rb O Hg O Rb Rb O Hg O Rb Rb O Hg O Rb Rb O Hg O Rb Rb O Hg O Rb Rb O Hg O Rb Rb O Hg O Rb Rb O Hg O Rb Rb O Hg O Rb Al Al Al Cu Cu Al Al Al Al Cu Cu Al Al Al Al Cu Cu Al Al Al Al Cu Cu Al Al Al Al Cu Cu Al Al Al Al Cu Cu Al Al Al Al Cu Cu Al Al Al Al Cu Cu Al Al Al Al Cu Cu Al Al Al Al Cu Cu Al Al Al Al Cu Cu Al Al Al Al Cu Cu Al Al Al Al Cu Cu Al Al Al Al Cu Cu Al Al Al Al Cu Cu Al", "substrate_atoms": 90, "positions_from_the_learned_potential_A": [[-6.12, -6.12, 6.73], [-8.17, -8.16, 7.23], [-8.17, -8.17, 9.2], [-4.09, -4.09, 11.17], [-6.13, -6.13, 11.58], [-8.17, -8.17, 13.93], [-6.13, -6.13, 14.34], [-6.13, -6.13, 16.32], [-6.13, -6.13, 18.3], [-8.17, -8.17, 18.71], [-6.13, -6.13, 21.06], [-8.17, -8.17, 21.34], [-8.18, -8.18, 23.3], [-4.14, -3.92, 25.93], [-6.36, -6.06, 25.73], [-6.12, -2.04, 6.73], [-8.17, -4.08, 7.23], [-8.17, -4.08, 9.2], [-4.09, -0.0, 11.17], [-6.13, -2.04, 11.58], [-8.17, -4.09, 13.93], [-6.13, -2.04, 14.34], [-6.13, -2.04, 16.32], [-6.13, -2.04, 18.3], [-8.17, -4.09, 18.71], [-6.13, -2.04, 21.06], [-8.17, -4.1, 21.31], [-8.21, -4.08, 23.28], [-4.06, -0.08, 25.24], [-6.15, -2.06, 25.46], [-10.21, -6.12, 6.73], [-4.08, -8.16, 7.23], [-4.08, -8.17, 9.2], [-8.17, -4.09, 11.17], [-2.04, -6.13, 11.58], [-4.09, -8.17, 13.93], [-10.22, -6.13, 14.34], [-2.04, -6.13, 16.32], [-2.04, -6.13, 18.3], [-4.09, -8.17, 18.71], [-2.04, -6.13, 21.06], [-4.08, -8.18, 21.96], [-4.09, -8.18, 23.91], [-8.24, -4.03, 25.23], [-10.03, -6.16, 25.82], [-2.04, -2.04, 6.73], [-4.08, -4.08, 7.23], [-4.08, -4.08, 9.2], [-0.0, -0.0, 11.17], [-2.04, -2.04, 11.58], [-4.09, -4.09, 13.93], [-2.04, -2.04, 14.34], [-2.04, -2.04, 16.32], [-2.04, -2.04, 18.3], [-4.09, -4.09, 18.71], [-2.04, -2.04, 21.06], [-4.06, -4.09, 21.93], [-4.07, -4.06, 23.88], [-8.15, -0.16, 25.92], [-2.05, -2.05, 25.68], [-6.12, -10.21, 6.73], [-8.17, -12.25, 7.23], [-8.17, -12.26, 9.2], [-4.09, -8.17, 11.17], [-6.13, -10.22, 11.58], [-4.09, 0.0, 13.93], [-6.13, -10.22, 14.34], [-6.13, -10.22, 16.32], [-6.13, -10.22, 18.3], [-4.09, 0.0, 18.71], [-6.13, -10.22, 21.06], [-8.18, -12.24, 21.31], [-4.07, -0.01, 23.28], [-4.11, -8.18, 25.95], [-6.34, -10.21, 25.81], [-10.21, -10.21, 6.73], [-12.25, -12.25, 7.23], [-12.26, -12.26, 9.2], [-8.17, -8.17, 11.17], [-10.22, -10.22, 11.58], [0.0, 0.0, 13.93], [-10.22, -10.22, 14.34], [-10.22, -10.22, 16.32], [-10.22, -10.22, 18.3], [0.0, 0.0, 18.71], [-10.22, -10.22, 21.06], [-0.02, -0.0, 21.93], [-0.03, -0.03, 23.87], [-8.19, -8.18, 25.26], [-10.02, -10.31, 25.74], [-8.84, -4.5, 39.35], [-7.55, -6.92, 39.35], [-6.15, -4.49, 38.12], [-2.06, -4.49, 37.21], [-8.19, -3.26, 37.19], [-8.19, -5.71, 36.49], [-6.77, -3.3, 35.1], [-5.53, -5.67, 35.09], [-8.19, -5.71, 33.77], [-8.19, -3.25, 32.98], [-2.06, -4.48, 32.98], [-6.13, -4.47, 32.17], [-8.84, -4.46, 30.91], [-7.56, -6.92, 30.95], [-6.03, -4.39, 29.44], [-6.11, -6.94, 28.85], [-4.09, -5.77, 28.78], [-8.19, -5.7, 28.63], [-4.75, -6.96, 39.35], [-3.46, -9.37, 39.35], [-10.24, -6.94, 38.12], [-6.15, -6.94, 37.21], [-4.1, -5.71, 37.19], [-4.11, -8.17, 36.49], [-2.68, -5.75, 35.1], [-9.61, -8.12, 35.09], [-4.1, -8.17, 33.77], [-4.1, -5.7, 33.02], [-6.14, -6.92, 33.0], [-10.26, -6.95, 32.2], [-4.72, -6.97, 30.93], [-3.48, -9.36, 30.92], [-10.34, -7.04, 29.47], [-10.26, -9.4, 28.85], [-8.19, -8.17, 28.77], [-4.1, -8.17, 27.72], [-4.75, -11.86, 39.35], [-7.55, -2.02, 39.35], [-10.24, -11.84, 38.12], [-6.15, -11.84, 37.21], [-4.1, -10.62, 37.19], [-8.19, -0.81, 36.49], [-10.86, -10.66, 35.1], [-5.53, -0.77, 35.09], [-8.19, -0.81, 33.77], [-4.1, -10.63, 33.02], [-6.15, -11.85, 32.98], [-10.25, -11.86, 32.17], [-4.71, -11.87, 30.89], [-7.54, -2.01, 30.83], [-10.35, -11.95, 29.43], [-6.14, -2.04, 28.69], [-4.1, -0.86, 28.66], [-8.15, -0.55, 27.68], [-8.84, -9.41, 39.35], [-7.55, -11.83, 39.35], [-6.15, -9.39, 38.12], [-10.24, -9.39, 37.21], [-8.19, -8.16, 37.19], [-8.19, -10.62, 36.49], [-6.77, -8.2, 35.1], [-5.53, -10.58, 35.09], [-8.19, -10.62, 33.77], [-8.19, -8.17, 33.01], [-10.23, -9.41, 33.0], [-6.12, -9.38, 32.2], [-8.82, -9.42, 30.95], [-7.54, -11.88, 30.91], [-6.03, -9.3, 29.46], [-6.11, -11.87, 28.82], [-4.11, -10.57, 28.78], [-8.19, -10.64, 28.64], [-4.75, -2.05, 39.35], [-3.46, -4.47, 39.35], [-2.06, -2.03, 38.12], [-6.15, -2.03, 37.21], [-4.1, -0.81, 37.19], [-4.11, -3.26, 36.49], [-2.68, -0.85, 35.1], [-1.44, -3.22, 35.09], [-4.1, -3.26, 33.77], [-4.1, -0.82, 32.99], [-6.14, -2.04, 32.98], [-2.06, -2.04, 32.1], [-4.75, -2.06, 30.83], [-3.49, -4.46, 30.89], [-2.06, -2.04, 29.32], [-2.09, -4.47, 28.82], [-8.19, -3.21, 28.67], [-4.13, -3.53, 27.68]], "relaxed_positions_A": [[-6.12, -6.12, 6.73], [-8.17, -8.16, 7.23], [-8.17, -8.17, 9.2], [-4.09, -4.09, 11.17], [-6.13, -6.13, 11.58], [-8.17, -8.17, 13.93], [-6.13, -6.13, 14.34], [-6.13, -6.13, 16.32], [-6.13, -6.13, 18.3], [-8.17, -8.17, 18.71], [-6.13, -6.13, 21.06], [-8.17, -8.17, 21.28], [-8.18, -8.18, 23.25], [-4.13, -3.94, 25.9], [-6.32, -6.06, 25.74], [-6.12, -2.04, 6.73], [-8.17, -4.08, 7.23], [-8.17, -4.08, 9.2], [-4.09, 0.0, 11.17], [-6.13, -2.04, 11.58], [-8.17, -4.09, 13.93], [-6.13, -2.04, 14.34], [-6.13, -2.04, 16.32], [-6.13, -2.04, 18.3], [-8.17, -4.09, 18.71], [-6.13, -2.04, 21.06], [-8.17, -4.11, 21.26], [-8.21, -4.08, 23.22], [-4.05, -0.07, 25.16], [-6.15, -2.05, 25.48], [-10.21, -6.12, 6.73], [-4.08, -8.16, 7.23], [-4.08, -8.17, 9.2], [-8.17, -4.09, 11.17], [-2.04, -6.13, 11.58], [-4.09, -8.17, 13.93], [-10.22, -6.13, 14.34], [-2.04, -6.13, 16.32], [-2.04, -6.13, 18.3], [-4.09, -8.17, 18.71], [-2.04, -6.13, 21.06], [-4.09, -8.17, 21.91], [-4.09, -8.18, 23.88], [-8.24, -4.03, 25.16], [-10.07, -6.12, 25.82], [-2.04, -2.04, 6.73], [-4.08, -4.08, 7.23], [-4.08, -4.08, 9.2], [0.0, 0.0, 11.17], [-2.04, -2.04, 11.58], [-4.09, -4.09, 13.93], [-2.04, -2.04, 14.34], [-2.04, -2.04, 16.32], [-2.04, -2.04, 18.3], [-4.09, -4.09, 18.71], [-2.04, -2.04, 21.06], [-4.06, -4.07, 21.86], [-4.08, -4.05, 23.84], [-8.16, -0.15, 25.9], [-2.05, -2.04, 25.69], [-6.12, -10.21, 6.73], [-8.17, -12.25, 7.23], [-8.17, -12.26, 9.2], [-4.09, -8.17, 11.17], [-6.13, -10.22, 11.58], [-4.09, 0.0, 13.93], [-6.13, -10.22, 14.34], [-6.13, -10.22, 16.32], [-6.13, -10.22, 18.3], [-4.09, 0.0, 18.71], [-6.13, -10.22, 21.06], [-8.18, -12.24, 21.26], [-4.06, -0.01, 23.22], [-4.1, -8.17, 25.92], [-6.3, -10.23, 25.82], [-10.21, -10.21, 6.73], [-12.25, -12.25, 7.23], [-12.26, -12.26, 9.2], [-8.17, -8.17, 11.17], [-10.22, -10.22, 11.58], [0.0, 0.0, 13.93], [-10.22, -10.22, 14.34], [-10.22, -10.22, 16.32], [-10.22, -10.22, 18.3], [0.0, 0.0, 18.71], [-10.22, -10.22, 21.06], [-0.02, -0.01, 21.86], [-0.02, -0.04, 23.83], [-8.19, -8.18, 25.19], [-10.05, -10.29, 25.74], [-8.84, -4.51, 39.43], [-7.54, -6.93, 39.43], [-6.15, -4.49, 38.2], [-2.06, -4.49, 37.29], [-8.19, -3.26, 37.27], [-8.19, -5.72, 36.57], [-6.77, -3.3, 35.18], [-5.52, -5.68, 35.18], [-8.19, -5.72, 33.85], [-8.19, -3.25, 33.05], [-2.05, -4.49, 33.03], [-6.13, -4.47, 32.23], [-8.83, -4.44, 30.92], [-7.56, -6.92, 30.97], [-6.05, -4.4, 29.48], [-6.11, -6.96, 28.86], [-4.09, -5.77, 28.8], [-8.18, -5.7, 28.6], [-4.75, -6.96, 39.43], [-3.46, -9.38, 39.43], [-10.24, -6.94, 38.2], [-6.15, -6.94, 37.29], [-4.1, -5.71, 37.27], [-4.11, -8.17, 36.57], [-2.68, -5.75, 35.18], [-9.61, -8.13, 35.18], [-4.1, -8.17, 33.85], [-4.1, -5.7, 33.08], [-6.14, -6.92, 33.05], [-10.25, -6.96, 32.26], [-4.73, -6.97, 30.95], [-3.47, -9.37, 30.95], [-10.32, -7.02, 29.51], [-10.27, -9.38, 28.86], [-8.19, -8.17, 28.81], [-4.1, -8.17, 27.74], [-4.75, -11.86, 39.43], [-7.54, -2.02, 39.43], [-10.24, -11.85, 38.2], [-6.15, -11.85, 37.29], [-4.1, -10.62, 37.27], [-8.19, -0.81, 36.57], [-10.86, -10.66, 35.18], [-5.52, -0.77, 35.18], [-8.19, -0.81, 33.85], [-4.1, -10.64, 33.08], [-6.15, -11.85, 33.03], [-10.25, -11.87, 32.23], [-4.71, -11.88, 30.91], [-7.53, -2.01, 30.85], [-10.32, -11.94, 29.48], [-6.14, -2.04, 28.68], [-4.09, -0.88, 28.67], [-8.14, -0.55, 27.69], [-8.84, -9.41, 39.43], [-7.54, -11.83, 39.43], [-6.15, -9.4, 38.2], [-10.23, -9.39, 37.29], [-8.19, -8.17, 37.27], [-8.19, -10.62, 36.57], [-6.77, -8.21, 35.18], [-5.52, -10.58, 35.18], [-8.19, -10.62, 33.85], [-8.19, -8.17, 33.07], [-10.23, -9.42, 33.05], [-6.12, -9.38, 32.26], [-8.82, -9.42, 30.97], [-7.55, -11.9, 30.92], [-6.05, -9.32, 29.51], [-6.1, -11.87, 28.84], [-4.1, -10.57, 28.8], [-8.19, -10.64, 28.6], [-4.75, -2.06, 39.43], [-3.46, -4.47, 39.43], [-2.06, -2.04, 38.2], [-6.15, -2.04, 37.29], [-4.1, -0.81, 37.27], [-4.11, -3.26, 36.57], [-2.68, -0.85, 35.18], [-1.44, -3.22, 35.18], [-4.1, -3.27, 33.85], [-4.1, -0.83, 33.05], [-6.14, -2.04, 33.03], [-2.06, -2.04, 32.17], [-4.76, -2.07, 30.85], [-3.49, -4.46, 30.91], [-2.06, -2.04, 29.36], [-2.1, -4.47, 28.84], [-8.19, -3.2, 28.67], [-4.15, -3.53, 27.69]], "largest_force_eV_per_A": 0.016}, "notes_on_the_results": {"warnings": ["The slab of Rb₂HgO₂ carries a field, by which its levels are put 0.36 eV lower at the interface than in its middle. The values are less sure for that."]}, "run_times": ["structure search with the learned potential PET-MAD and D3 (180 atoms): 225 s on 16 vCPUs (AMD EPYC).", "r²SCAN+rVV10 potentials and edges of a bulk crystal in our DFT code (5 atoms): 5 s on 16 vCPUs (AMD EPYC).", "HSE06 band edges of a bulk crystal in our DFT code (5 atoms): 8 s on 16 vCPUs (AMD EPYC).", "r²SCAN+rVV10 relaxation of a slab in our DFT code (180 atoms): 2,885 s on 16 vCPUs (Intel Xeon).", "r²SCAN+rVV10 single point of a slab in our DFT code (180 atoms): 2,019 s on 60 vCPUs (Intel Xeon).", "r²SCAN+rVV10 relaxation of a slab in our DFT code, 4 runs (90 to 180 atoms): 86 to 454 s each on 16 vCPUs (Intel Xeon).", "r²SCAN+rVV10 single point of a slab in our DFT code, 3 runs (90 atoms): 67 to 201 s each on 16 vCPUs (Intel Xeon).", "r²SCAN+rVV10 single point of a slab in our DFT code (180 atoms): 655 s on 60 vCPUs (Intel Xeon)."]}